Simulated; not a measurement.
{"series": "added HF, on hydroxylated bixbyite In₂O₃(111), with 3.4 bridging OH per nm²", "what_changes": "the coverage", "about": "These values are gathered from the members' own records, and the series may have further members that aren't given here. A pair of members is compared in the methods that have both. The methods disagree on it if two put it in opposite orders, each by more than any stated margin, and it's otherwise too close to tell if one is within that margin. Signs are counted likewise. A percentage is null where the mean size is within the margin. Agreement between methods doesn't show that they're right.", "quantities": [{"quantity": "the mean energy of HF(g) → HF(surface, split or whole), in eV", "methods_and_checks": ["r²SCAN+rVV10, on the lowest structures that a search on learned potentials and DFT's relaxations found. A mean or a change counts from the starting surface. RPBE, rev-vdW-DF2 and HSE06 are single points on the r²SCAN+rVV10 structures and lattice, and of those only rev-vdW-DF2 has dispersion. The cell keeps the untreated lattice, so a modified layer can be strained. Energies have no zero-point, thermal or spin–orbit terms, and none is a barrier. These values haven't been checked against measurements."], "members": [{"member": "0.6 per nm², or 1 for each (1×1) cell of the unreconstructed face", "note": "The added atoms lie on the surface, and break none of its back bonds. Still whole: 0 of the 1 HF.", "r²SCAN+rVV10": -1.62, "RPBE": -0.96, "rev-vdW-DF2": -1.35, "HSE06": -1.38}, {"member": "1.1 per nm², or 2 for each (1×1) cell of the unreconstructed face", "note": "Back bonds broken in the cell: 1 (1 of them to the starting surface's bridging OH, NHₓ or F). Added atoms that lie beneath a neighbour, other than H on N, O or a halogen: 0. Still whole: 0 of the 2 HF. A structure with no broken back bond, and no added atom beneath a neighbour, is within 0.01 eV for each added atom, which is too near to rank. Formed, and still on the surface: 1 H₂O (1 bonded to an atom of the surface).", "r²SCAN+rVV10": -1.63, "RPBE": -0.99, "rev-vdW-DF2": -1.36, "HSE06": -1.42}, {"member": "2.3 per nm², or 4 for each (1×1) cell of the unreconstructed face", "note": "Back bonds broken in the cell: 2 (2 of them to the starting surface's bridging OH, NHₓ or F). Added atoms that lie beneath a neighbour, other than H on N, O or a halogen: 0. Still whole: 0 of the 4 HF. Formed, and still on the surface: 2 H₂O (2 bonded to an atom of the surface).", "r²SCAN+rVV10": -1.59, "RPBE": -0.93, "rev-vdW-DF2": -1.32, "HSE06": -1.37}, {"member": "3.4 per nm², or 6 for each (1×1) cell of the unreconstructed face", "note": "Back bonds broken in the cell: 3 (3 of them to the starting surface's bridging OH, NHₓ or F). Added atoms that lie beneath a neighbour, other than H on N, O or a halogen: 0. Still whole: 0 of the 6 HF. Formed, and still on the surface: 3 H₂O (3 bonded to an atom of the surface).", "r²SCAN+rVV10": -1.54, "RPBE": -0.86, "rev-vdW-DF2": -1.27, "HSE06": -1.31}, {"member": "4.5 per nm², or 8 for each (1×1) cell of the unreconstructed face", "note": "Back bonds broken in the cell: 5 (3 of them to the starting surface's bridging OH, NHₓ or F). Added atoms that lie beneath a neighbour, other than H on N, O or a halogen: 0. Still whole: 0 of the 8 HF. Formed, and still on the surface: 3 H₂O (3 bonded to an atom of the surface).", "r²SCAN+rVV10": -1.48, "RPBE": -0.77, "rev-vdW-DF2": -1.2, "HSE06": -1.2}], "agreement": {"margin": 0.03, "all methods": {"on_each_member's_sign": {"agree": 5, "disagree": 0}, "on_each_pair's_order": {"agree": 8, "disagree": 0, "too_close_to_tell": 2}}, "RPBE against r²SCAN+rVV10": {"on_each_member's_sign": {"agree": 5, "disagree": 0}, "on_each_pair's_order": {"agree": 8, "disagree": 0, "too_close_to_tell": 2}, "mean_difference": 0.67, "mean_absolute_difference_as_percent_of_the_mean_size": 42.6, "mean_absolute_difference_in_changes_between_members_as_percent_of_their_mean_size": 42.1}, "rev-vdW-DF2 against r²SCAN+rVV10": {"on_each_member's_sign": {"agree": 5, "disagree": 0}, "on_each_pair's_order": {"agree": 8, "disagree": 0, "too_close_to_tell": 2}, "mean_difference": 0.272, "mean_absolute_difference_as_percent_of_the_mean_size": 17.3, "mean_absolute_difference_in_changes_between_members_as_percent_of_their_mean_size": 5.3}, "HSE06 against r²SCAN+rVV10": {"on_each_member's_sign": {"agree": 5, "disagree": 0}, "on_each_pair's_order": {"agree": 8, "disagree": 0, "too_close_to_tell": 2}, "mean_difference": 0.236, "mean_absolute_difference_as_percent_of_the_mean_size": 15.0, "mean_absolute_difference_in_changes_between_members_as_percent_of_their_mean_size": 42.1}}}, {"quantity": "the rise of the vacuum level over the slab's inside, in eV", "methods_and_checks": [{"for": ["0.6 per nm², or 1 for each (1×1) cell of the unreconstructed face"], "about": "r²SCAN+rVV10, on the lowest structures that a search on learned potentials and DFT's relaxations found. A mean or a change counts from the starting surface. RPBE, rev-vdW-DF2 and HSE06 are single points on the r²SCAN+rVV10 structures and lattice, and of those only rev-vdW-DF2 has dispersion. The cell keeps the untreated lattice, so a modified layer can be strained. Energies have no zero-point, thermal or spin–orbit terms, and none is a barrier. These values haven't been checked against measurements."}, {"for": ["1.1 per nm², or 2 for each (1×1) cell of the unreconstructed face", "2.3 per nm², or 4 for each (1×1) cell of the unreconstructed face", "3.4 per nm², or 6 for each (1×1) cell of the unreconstructed face", "4.5 per nm², or 8 for each (1×1) cell of the unreconstructed face"], "about": "r²SCAN+rVV10, on the lowest structures that a search on learned potentials and DFT's relaxations found. A mean or a change counts from the starting surface. RPBE, rev-vdW-DF2 and HSE06 are single points on the r²SCAN+rVV10 structures and lattice, and of those only rev-vdW-DF2 has dispersion. The cell keeps the untreated lattice, so a modified layer can be strained. Energies have no zero-point, thermal or spin–orbit terms, and none is a barrier. These values haven't been checked against measurements. A rebuilt layer's shift of levels depends on the structure that its search ended in, which all the methods share. In 76 such layers a second search moved it by a mean 22% (0.24 eV) in r²SCAN+rVV10, and by up to 2 eV, with a change of sign. It moved 78 plain overlayers' shifts by a mean 4%, and seven of those by 0.05 to 0.5 eV."}], "members": [{"member": "0.6 per nm², or 1 for each (1×1) cell of the unreconstructed face", "r²SCAN+rVV10": 0.38, "RPBE": 0.37, "rev-vdW-DF2": 0.36, "HSE06": 0.4}, {"member": "1.1 per nm², or 2 for each (1×1) cell of the unreconstructed face", "r²SCAN+rVV10": 0.63, "RPBE": 0.6, "rev-vdW-DF2": 0.6, "HSE06": 0.65}, {"member": "2.3 per nm², or 4 for each (1×1) cell of the unreconstructed face", "r²SCAN+rVV10": 1.16, "RPBE": 1.12, "rev-vdW-DF2": 1.1, "HSE06": 1.21}, {"member": "3.4 per nm², or 6 for each (1×1) cell of the unreconstructed face", "r²SCAN+rVV10": 1.58, "RPBE": 1.53, "rev-vdW-DF2": 1.5, "HSE06": 1.65}, {"member": "4.5 per nm², or 8 for each (1×1) cell of the unreconstructed face", "r²SCAN+rVV10": 1.23, "RPBE": 1.2, "rev-vdW-DF2": 1.17, "HSE06": 1.3}], "agreement": {"margin": 0.03, "all methods": {"on_each_member's_sign": {"agree": 5, "disagree": 0}, "on_each_pair's_order": {"agree": 10, "disagree": 0}}, "RPBE against r²SCAN+rVV10": {"on_each_member's_sign": {"agree": 5, "disagree": 0}, "on_each_pair's_order": {"agree": 10, "disagree": 0}, "mean_difference": -0.032, "mean_absolute_difference_as_percent_of_the_mean_size": 3.2, "mean_absolute_difference_in_changes_between_members_as_percent_of_their_mean_size": 3.0}, "rev-vdW-DF2 against r²SCAN+rVV10": {"on_each_member's_sign": {"agree": 5, "disagree": 0}, "on_each_pair's_order": {"agree": 10, "disagree": 0}, "mean_difference": -0.05, "mean_absolute_difference_as_percent_of_the_mean_size": 5.0, "mean_absolute_difference_in_changes_between_members_as_percent_of_their_mean_size": 5.0}, "HSE06 against r²SCAN+rVV10": {"on_each_member's_sign": {"agree": 5, "disagree": 0}, "on_each_pair's_order": {"agree": 10, "disagree": 0}, "mean_difference": 0.046, "mean_absolute_difference_as_percent_of_the_mean_size": 4.6, "mean_absolute_difference_in_changes_between_members_as_percent_of_their_mean_size": 5.0}}}, {"quantity": "the energy to take off H₂O(g), in eV", "methods_and_checks": ["r²SCAN+rVV10. Each value is one local removal from the lowest structure that a search found, with ligands from within 5 Å. What stays behind was only relaxed, so a value is an upper bound, and can jump by several eV between members with the atom that was within reach and how well its hole heals. All the methods share those structures, so their agreement doesn't make such a jump a trend in etching. None has been checked against a measurement. RPBE, rev-vdW-DF2 and HSE06 are single points on the r²SCAN+rVV10 structures and lattice, and of those only rev-vdW-DF2 has dispersion. The cell keeps the untreated lattice, so a modified layer can be strained. Energies have no zero-point, thermal or spin–orbit terms, and none is a barrier."], "members": [{"member": "0.6 per nm², or 1 for each (1×1) cell of the unreconstructed face", "note": "Bonds cut: 2 In–O and 1 O–H. It had 1 of its 2 ligands, and took 1 from other atoms. With the rest in its lowest known form it would be 1.21 eV in r²SCAN+rVV10.", "r²SCAN+rVV10": 1.54, "RPBE": 0.86, "rev-vdW-DF2": 1.29, "HSE06": 1.21}, {"member": "1.1 per nm², or 2 for each (1×1) cell of the unreconstructed face", "note": "Bonds cut: 2 In–O and 1 O–H. It had 1 of its 2 ligands, and took 1 from other atoms.", "r²SCAN+rVV10": 1.49, "RPBE": 0.83, "rev-vdW-DF2": 1.24, "HSE06": 1.15}, {"member": "2.3 per nm², or 4 for each (1×1) cell of the unreconstructed face", "note": "Bonds cut: 3 In–O and 1 O–H. It had 1 of its 2 ligands, and took 1 from other atoms.", "r²SCAN+rVV10": 1.38, "RPBE": 0.67, "rev-vdW-DF2": 1.16, "HSE06": 1.14}, {"member": "3.4 per nm², or 6 for each (1×1) cell of the unreconstructed face", "note": "Bonds cut: 1 In–O. It had 2 of its 2 ligands already.", "r²SCAN+rVV10": 1.48, "RPBE": 0.74, "rev-vdW-DF2": 1.27, "HSE06": 1.23}, {"member": "4.5 per nm², or 8 for each (1×1) cell of the unreconstructed face", "note": "Bonds cut: 1 In–O. It had 2 of its 2 ligands already.", "r²SCAN+rVV10": 1.26, "RPBE": 0.58, "rev-vdW-DF2": 1.08, "HSE06": 0.95}], "agreement": {"margin": 0.03, "all methods": {"on_each_member's_sign": {"agree": 5, "disagree": 0}, "on_each_pair's_order": {"agree": 6, "disagree": 1, "too_close_to_tell": 3}}, "RPBE against r²SCAN+rVV10": {"on_each_member's_sign": {"agree": 5, "disagree": 0}, "on_each_pair's_order": {"agree": 8, "disagree": 0, "too_close_to_tell": 2}, "mean_difference": -0.694, "mean_absolute_difference_as_percent_of_the_mean_size": 48.5, "mean_absolute_difference_in_changes_between_members_as_percent_of_their_mean_size": 28.4}, "rev-vdW-DF2 against r²SCAN+rVV10": {"on_each_member's_sign": {"agree": 5, "disagree": 0}, "on_each_pair's_order": {"agree": 8, "disagree": 0, "too_close_to_tell": 2}, "mean_difference": -0.222, "mean_absolute_difference_as_percent_of_the_mean_size": 15.5, "mean_absolute_difference_in_changes_between_members_as_percent_of_their_mean_size": 26.9}, "HSE06 against r²SCAN+rVV10": {"on_each_member's_sign": {"agree": 5, "disagree": 0}, "on_each_pair's_order": {"agree": 7, "disagree": 0, "too_close_to_tell": 3}, "mean_difference": -0.294, "mean_absolute_difference_as_percent_of_the_mean_size": 20.6, "mean_absolute_difference_in_changes_between_members_as_percent_of_their_mean_size": 41.8}}}, {"quantity": "the energy to take off InF₃(g), in eV", "methods_and_checks": ["r²SCAN+rVV10. Each value is one local removal from the lowest structure that a search found, with ligands from within 5 Å. What stays behind was only relaxed, so a value is an upper bound, and can jump by several eV between members with the atom that was within reach and how well its hole heals. All the methods share those structures, so their agreement doesn't make such a jump a trend in etching. None has been checked against a measurement. RPBE, rev-vdW-DF2 and HSE06 are single points on the r²SCAN+rVV10 structures and lattice, and of those only rev-vdW-DF2 has dispersion. The cell keeps the untreated lattice, so a modified layer can be strained. Energies have no zero-point, thermal or spin–orbit terms, and none is a barrier."], "members": [{"member": "2.3 per nm², or 4 for each (1×1) cell of the unreconstructed face", "note": "Bonds cut: 5 In–O and 2 In–F. It had 1 of its 3 ligands, and took 2 from other atoms.", "r²SCAN+rVV10": 7.04, "RPBE": 4.28, "rev-vdW-DF2": 5.97, "HSE06": 5.96}, {"member": "3.4 per nm², or 6 for each (1×1) cell of the unreconstructed face", "note": "Bonds cut: 6 In–O and 3 In–F. It had none of its 3 ligands, and took 3 from other atoms.", "r²SCAN+rVV10": 6.3, "RPBE": 3.12, "rev-vdW-DF2": 5.11, "HSE06": 5.08}, {"member": "4.5 per nm², or 8 for each (1×1) cell of the unreconstructed face", "note": "Bonds cut: 5 In–O and 3 In–F. It had 1 of its 3 ligands, and took 2 from other atoms.", "r²SCAN+rVV10": 6.03, "RPBE": 3.21, "rev-vdW-DF2": 5.0, "HSE06": 4.83}], "agreement": {"margin": 0.03, "all methods": {"on_each_member's_sign": {"agree": 3, "disagree": 0}, "on_each_pair's_order": {"agree": 2, "disagree": 1}}, "RPBE against r²SCAN+rVV10": {"on_each_member's_sign": {"agree": 3, "disagree": 0}, "on_each_pair's_order": {"agree": 2, "disagree": 1}, "mean_difference": -2.92, "mean_absolute_difference_as_percent_of_the_mean_size": 45.2, "mean_absolute_difference_in_changes_between_members_as_percent_of_their_mean_size": 41.6}, "rev-vdW-DF2 against r²SCAN+rVV10": {"on_each_member's_sign": {"agree": 3, "disagree": 0}, "on_each_pair's_order": {"agree": 3, "disagree": 0}, "mean_difference": -1.1, "mean_absolute_difference_as_percent_of_the_mean_size": 17.0, "mean_absolute_difference_in_changes_between_members_as_percent_of_their_mean_size": 15.8}, "HSE06 against r²SCAN+rVV10": {"on_each_member's_sign": {"agree": 3, "disagree": 0}, "on_each_pair's_order": {"agree": 3, "disagree": 0}, "mean_difference": -1.17, "mean_absolute_difference_as_percent_of_the_mean_size": 18.1, "mean_absolute_difference_in_changes_between_members_as_percent_of_their_mean_size": 13.9}}}]}